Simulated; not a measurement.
{"material": "Im-3m Fe(100) on I-42m Cu₂HgGeS₄(001)", "family": "metals on semiconductors and insulators", "design": {"substrate": "Cu2HgGeS4", "film": "Fe", "fit": 1}, "method": "One abrupt interface between two stoichiometric slabs in vacuum, at 0 K, with the film strained to the substrate. Indices are on the axes of each space group's standard setting. Each crystal was relaxed beforehand in r²SCAN+rVV10 in VASP. The learned potential PET-MAD ranked its faces and endings, and with D3 chose the arrangement, and but for magnetic metals and some other magnets set the film's thinning and inner displacements and each slab's far face, which DFT holds as they are. r²SCAN+rVV10 in our DFT code (PAW, 480 eV, dipole correction) relaxed up to 6 Å on each side of the interface, and the same atoms of each slab alone, for up to three pairs of endings. The values are those of the pair with the highest work of separation less the cost of its two cuts, which is the potential's less what the bare slabs gain in DFT. Band edges are those of the unstrained bulk crystals in HSE06, plus any spin–orbit shift from r²SCAN in VASP, lined up by the atoms' potentials in each slab's middle, and followed to the interface along any field there.", "check_against_measurements": {"summary": "The barriers were compared with published measurements on 249 pairs, whatever face was measured and with a pair's two barriers related by its measured gap, and were 0.45 eV off for electrons and 0.53 for holes (root mean square), with the largest misses on wide gaps. Their differences between two substrates under one metal beat predicting none, though for electrons only narrowly without the gaps of over 5 eV, but those between two metals on one substrate didn't: they were 0.44 eV off against 0.38, though 70% of those measured at 0.2 eV or more had the right sign. The works were compared with those of 62 pairs, mostly from liquid drops on ceramics or glass and then raised by 28% (the median by which the solid metals' calculated surface energies exceed their liquids' measured surface tensions), and were 0.76 J/m² too high on average, most of all on nitrides, SiC and diamond, and their differences were worse than predicting none (1.04 against 0.54 J/m²). The dipole is unchecked. Where two metals' barriers were calculated to differ by 0.65 eV or more, the measured difference was typically a third of that, so a ranking of metals is the calculation's, and may not hold in real contacts. The 25 electron barriers that were calculated at 0.6 eV or less, with 1.5 eV or more for holes, were 0.5 eV too low on average. About a fifth of the library was added after this comparison: most of its magnets, ordered alloys and semimetals, every crystal of over 24 atoms, and those with Pr, Nd or a noble gas. Eleven electron barriers with those metals, seven of them Cr's, were then 0.77 eV off, or 0.43 without Cr on BN, which was 2.2 eV too low. Three more were stopped unfinished.", "properties": {"electron barrier": {"bar": "missed, with an error in a change of substrate of 0.63 eV, against a bar of 0.40 and 1.31 for predicting no change", "least_change_taken_as_resolved": "0.65 eV"}, "hole barrier": {"bar": "missed, with an error in a change of substrate of 0.80 eV, against a bar of 0.40 and 1.71 for predicting no change", "least_change_taken_as_resolved": "0.8 eV"}}, "failed": {"a barrier's change between two metals on one substrate": "an error of 0.44 eV, against a bar of 0.40 and 0.38 for predicting no change", "work of separation": "an error in a change of 1.04 J/m², against a bar of 0.45 and 0.54 for predicting no change"}}, "warnings": ["Spin–orbit coupling may close or invert Cu₂HgGeS₄'s gap, which these edges don't allow for, so they may be out by a few tenths of an eV.", "Nothing tests whether the two crystals would react, or whether this interface could be grown. Other faces, endings or oxygen contents can give very different values."], "caution": "Some of these results are doubtful; see the notes after them.", "substrate": {"formula": "Cu2HgGeS4", "space_group": "I-42m", "lattice_lengths_A": [5.491, 5.491, 10.44], "face": "(001)", "cells_in_the_ending": 1, "outer_planes_before_relaxing": "Cu, S₂ at 1.2 Å, HgGe at 2.6 Å", "hse06_gap_eV": 1.08, "r2scan_rvv10_gap_without_spin_orbit_coupling_eV": 0.31, "spin_orbit_coupling_included": true, "bare_ionisation_energy_eV": 5.49, "bare_electron_affinity_eV": 4.41}, "film": {"formula": "Fe", "space_group": "Im-3m", "lattice_lengths_A": [2.855, 2.855, 2.855], "face": "(100)", "cells_in_the_ending": 1, "outer_planes_before_relaxing": "Fe, Fe at 1.4 Å, Fe at 2.9 Å", "note": "The lattice lengths are the unstrained crystal's, and the bare levels the strained film's.", "bare_work_function_eV": 4.0}, "fit": "4 cells of Fe(100) on 1 of Cu₂HgGeS₄(001), with [010] along [100], in 30.2 Å² and 76 atoms; the film is strained by −3.8% and −3.8% in the plane and +4.2% along its normal", "values": {"electron_barrier_eV": 0.59, "hole_barrier_eV": 0.49, "work_of_separation_J_per_m2": 2.44, "shortest_distance_across_A": 2.31, "interface_dipole_eV": -0.99}, "standard_errors": {"electron_barrier_eV": 0.2, "hole_barrier_eV": 0.2, "interface_dipole_eV": 0.2}, "definitions": {"electron_barrier_eV": "The substrate's conduction edge less the Fermi level.", "hole_barrier_eV": "The Fermi level less the substrate's valence edge.", "work_of_separation_J_per_m2": "The energy to part the interface into two relaxed slabs, with the film still strained.", "shortest_distance_across_A": "The shortest distance between an atom of the substrate and one of the film.", "interface_dipole_eV": "How far joining raises the film's levels against the substrate's, from where a common vacuum level puts them.", "standard_errors": "Rough allowances for tied endings, a field in a slab, charge in r²SCAN's bands or a semimetal's gap on the k-mesh. They aren't statistical, and leave out the method's own error."}, "search": ["the learned potential PET-MAD, with D3's dispersion, relaxed 32 placings, and has a work of separation of 4.22 J/m² for this one", "Cu₂HgGeS₄ ends, before relaxing and in one cell of its face, in Cu, S₂ at 1.2 Å, HgGe at 2.6 Å", "the potential has no spin, and was given Cr in place of Fe", "in the search, ferromagnetic Fe kept its bulk's structure throughout"], "other_endings": [], "bonding": "shortest distance across 2.31 Å (Fe–S, the film's atom first); contacts within 1.17 times their covalent radii and 0.7 Å of both atoms' shortest: Fe–S 26.5 per nm² at 2.31–2.37 Å, Fe–Cu 13.3 per nm² at 2.50–2.80 Å", "structure": {"cell_A": [[5.491, 0.0, 0.0], [0.0, 5.491, 0.0], [0.0, 0.0, 51.2]], "symbols": "Cu S S Hg Ge S S Cu Cu S S Hg Ge S S Cu Cu S S Hg Ge S S Cu Cu S S Hg Ge S S Cu Cu S S Hg Ge S S Cu Fe Fe Fe Fe Fe Fe Fe Fe Fe Fe Fe Fe Fe Fe Fe Fe Fe Fe Fe Fe Fe Fe Fe Fe Fe Fe Fe Fe Fe Fe Fe Fe Fe Fe Fe Fe", "substrate_atoms": 40, "positions_from_the_learned_potential_A": [[0.0, 2.76, 6.58], [3.84, 1.44, 6.71], [1.67, 4.07, 6.71], [5.49, 5.49, 8.04], [2.75, 2.75, 8.17], [1.49, 1.5, 9.56], [4.0, 3.99, 9.56], [2.75, 5.49, 10.74], [0.0, 2.74, 10.75], [1.24, 4.26, 11.94], [4.26, 1.24, 11.94], [2.75, 2.75, 13.35], [0.0, 0.0, 13.35], [4.26, 4.26, 14.77], [1.24, 1.24, 14.77], [0.0, 2.75, 15.96], [2.75, 0.0, 15.96], [3.98, 1.51, 17.16], [1.51, 3.98, 17.16], [0.0, 0.0, 18.57], [2.75, 2.75, 18.57], [1.51, 1.51, 19.99], [3.98, 3.98, 19.99], [2.75, 0.0, 21.18], [0.0, 2.75, 21.18], [1.24, 4.26, 22.38], [4.26, 1.24, 22.38], [2.75, 2.75, 23.79], [0.0, 0.0, 23.79], [4.26, 4.26, 25.21], [1.24, 1.24, 25.21], [5.45, 2.74, 26.42], [2.74, 5.45, 26.43], [4.02, 1.43, 27.61], [1.42, 4.03, 27.61], [0.82, 0.81, 28.96], [2.65, 2.66, 28.96], [0.66, 3.49, 31.55], [3.45, 0.71, 31.55], [3.55, 3.57, 30.91], [2.06, 2.1, 44.62], [3.43, 0.73, 43.14], [2.06, 2.1, 41.65], [3.43, 0.73, 40.16], [2.06, 2.1, 38.67], [3.43, 0.73, 37.19], [2.06, 2.1, 35.7], [3.43, 0.73, 34.21], [2.06, 2.1, 32.72], [4.81, 2.1, 44.62], [0.69, 0.73, 43.14], [4.81, 2.1, 41.65], [0.69, 0.73, 40.16], [4.81, 2.1, 38.67], [0.69, 0.73, 37.19], [4.81, 2.1, 35.7], [0.69, 0.73, 34.21], [4.81, 2.1, 32.72], [2.06, 4.85, 44.62], [3.43, 3.48, 43.14], [2.06, 4.85, 41.65], [3.43, 3.48, 40.16], [2.06, 4.85, 38.67], [3.43, 3.48, 37.19], [2.06, 4.85, 35.7], [3.43, 3.48, 34.21], [2.06, 4.85, 32.72], [4.81, 4.85, 44.62], [0.69, 3.48, 43.14], [4.81, 4.85, 41.65], [0.69, 3.48, 40.16], [4.81, 4.85, 38.67], [0.69, 3.48, 37.19], [4.81, 4.85, 35.7], [0.69, 3.48, 34.21], [4.81, 4.85, 32.72]], "relaxed_positions_A": [[0.0, 2.76, 6.58], [3.84, 1.44, 6.71], [1.67, 4.07, 6.71], [5.49, 5.49, 8.04], [2.75, 2.75, 8.17], [1.49, 1.5, 9.56], [4.0, 3.99, 9.56], [2.75, 5.49, 10.74], [0.0, 2.74, 10.75], [1.24, 4.26, 11.94], [4.26, 1.24, 11.94], [2.75, 2.75, 13.35], [0.0, 0.0, 13.35], [4.26, 4.26, 14.77], [1.24, 1.24, 14.77], [0.0, 2.75, 15.96], [2.75, 0.0, 15.96], [3.98, 1.51, 17.16], [1.51, 3.98, 17.16], [0.0, 0.0, 18.57], [2.75, 2.75, 18.57], [1.51, 1.51, 19.99], [3.98, 3.98, 19.99], [2.75, 0.0, 21.18], [0.0, 2.75, 21.18], [1.24, 4.26, 22.38], [4.26, 1.24, 22.38], [2.75, 2.75, 23.79], [0.0, 0.0, 23.79], [4.26, 4.26, 25.21], [1.24, 1.24, 25.21], [5.47, 2.75, 26.43], [2.75, 5.47, 26.43], [4.01, 1.46, 27.61], [1.45, 4.02, 27.61], [0.82, 0.83, 28.98], [2.67, 2.68, 28.98], [0.4, 3.34, 31.4], [3.32, 0.41, 31.4], [3.51, 3.54, 30.98], [1.91, 1.94, 44.73], [3.29, 0.57, 43.25], [1.91, 1.94, 41.76], [3.29, 0.57, 40.27], [1.91, 1.94, 38.78], [3.29, 0.56, 37.28], [1.92, 1.94, 35.77], [3.26, 0.57, 34.27], [1.87, 1.9, 32.55], [4.66, 1.94, 44.73], [0.54, 0.57, 43.25], [4.66, 1.94, 41.76], [0.54, 0.57, 40.27], [4.66, 1.94, 38.78], [0.54, 0.57, 37.28], [4.65, 1.94, 35.76], [0.56, 0.58, 34.27], [4.62, 1.9, 32.7], [1.91, 4.68, 44.73], [3.29, 3.31, 43.25], [1.91, 4.68, 41.76], [3.29, 3.31, 40.27], [1.91, 4.68, 38.78], [3.29, 3.31, 37.28], [1.92, 4.68, 35.76], [3.27, 3.3, 34.23], [1.87, 4.64, 32.7], [4.66, 4.68, 44.73], [0.54, 3.31, 43.25], [4.66, 4.68, 41.76], [0.54, 3.31, 40.27], [4.66, 4.68, 38.78], [0.54, 3.31, 37.28], [4.66, 4.68, 35.75], [0.55, 3.28, 34.27], [4.71, 4.73, 32.82]], "largest_force_eV_per_A": 0.075}, "notes_on_the_results": {"known_limit": "An outer plane is only partly filled on Cu₂HgGeS₄(001) (which keeps Cu of a plane of Cu₂). Such a face's bare levels may be far from a real surface's, and so may the line-up where the crystals hardly bond. The crystals have begun to react or mix, which the values include, where atoms have lost at least half of their shortest bonds to their own crystal and are bonded to the other: 1 S of Cu₂HgGeS₄ (from Hg to Fe) and 1 S of Cu₂HgGeS₄ (from Ge to Fe). Against measurements of liquid metals on crystals with a gap, this method's works of separation did worse than predicting no change. They are those of ideal, clean faces, and can be many times the measured ones, above all on diamond, SiC and nitrides. Our DFT code often warns that a k-mesh, which is shifted off Γ, lacks the crystal's symmetry. For 107 bulk crystals with that warning, the HSE06 gaps were within 0.1 eV of VASP's. Its effect on the slabs is untested. ", "warnings": ["The Fermi level has reached r²SCAN's own valence band, whose carriers hold it back, so the barriers are less sure. The edges are read just behind the relaxed atoms.", "The joined cell has rearranged, moving an atom of S in Cu₂HgGeS₄ by 2.3 Å, and another search could end elsewhere."]}, "run_times": ["structure search with the learned potential PET-MAD and D3 (76 atoms): 109 s on 16 vCPUs (Intel Xeon).", "r²SCAN+rVV10 potentials and edges of a bulk crystal in our DFT code (8 atoms): 6 s on 16 vCPUs (AMD EPYC).", "HSE06 band edges of a bulk crystal in our DFT code (8 atoms): 14 s on 16 vCPUs (AMD EPYC).", "r²SCAN+rVV10 relaxation of a slab in our DFT code, 3 runs (36 to 76 atoms): 85 to 2,302 s each on 16 vCPUs (Intel Xeon).", "r²SCAN+rVV10 single point of a slab in our DFT code, 3 runs (36 to 76 atoms): 104 to 475 s each on 16 vCPUs (AMD EPYC, Intel Xeon)."]}